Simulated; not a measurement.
{"formula": "Fr2OsO2F4", "space_group": "C2/m", "property": "magnetic ground state among collinear orders", "method": {"name": "r²SCAN", "program": "dft", "known_error": "On insulators without a U in our tests, it told rightly whether a magnet has a net moment or is an antiferromagnet in 124 of 135, missed measured ordered moments by 0.4 μB on average, and gave an order to 9 of 22 that really have none."}, "notes": ["The values leave out spin–orbit coupling.", "Nearly all the compounds of Fr from which the hull is built are copies of like elements' compounds, so a missing competing phase is likelier than usual.", "The gap in r²SCAN is typically 20 to 30% too narrow, by our tests."], "values": {"magnetic_order": "none", "kind_of_order_is_decided_in_this_method": true, "net_moment_μB_per_formula_unit": 0.0}, "structure": {"cell": {"a": 10.926, "b": 6.477, "c": 5.08, "beta": 90.34}, "sites": [["Fr", "4i", 0.335, 0, 0.7012], ["Os", "2a", 0, 0, 0], ["O", "4i", 0.1263, 0, 0.2095], ["F", "8j", 0.0771, 0.2249, 0.7936]], "relaxed_in": "r²SCAN", "starting_structure": "a guess, made by putting other elements into another crystal's structure, with its cell estimated from like compounds, by learned potentials and a fit to DFT's volumes"}, "ground_state": {"method": "r²SCAN", "program": "dft", "energy_above_hull_meV_per_atom": 0}, "notes_on_the_results": {"notes": ["No moments survive from a start with parallel spins."]}}